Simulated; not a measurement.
{"material": "I-42d CaGeN₂(110) on P-3m1 GeSb₄Te₇(0001)", "family": "junctions of semiconductors and insulators", "design": {"substrate": "GeSb4Te7", "film": "CaGeN2", "fit": 1}, "method": "Our DFT code. r²SCAN+rVV10 with PAW at 480 eV and a dipole correction, on two stoichiometric slabs that meet at one interface, in vacuum. A metal's slab is about 12 Å thick, and another's about 18 to 22 Å, or less in the densest crystals. The learned potential PET-MAD, with D3, thins the strained film, relaxes each slab's far face, and searches the placings of a few stored endings. It moves a magnetic metal, and some other magnets, only as a whole, and those thin as a usual metal does. For up to three pairs of endings, DFT then relaxes up to 6 Å on each side of the interface, with the rest of the film rigid, and the same atoms of each slab alone. The values are those of the pair with the highest work of separation less the cost of its two cuts, which is the potential's less what the bare slabs gain in DFT. Band edges are the unstrained bulk crystals' in HSE06, plus spin–orbit shifts from r²SCAN in VASP where an element is as heavy as Cu (in a magnet, only with Se, Br, Te or I). They are lined up by the atoms' potentials in each slab's middle, and followed to the interface along any field there. Where a metal's carriers enter r²SCAN's own bands, they are read just behind the relaxed atoms. The crystals were relaxed once beforehand in VASP's r²SCAN+rVV10, and PET-MAD ranked their faces.", "check_against_measurements": {"summary": "The valence offsets were compared with published measurements on 103 pairs, whatever face was measured, and the conduction offsets on 40, many of them derived from measured gaps. They were 0.91 and 0.93 eV off (root mean square). Half of the valence offsets were within 0.38 eV, but 19 missed by over 1 eV, and the worst by 3.9 eV. Sorted afterwards, those with a face that is said to be made neutral by a partly filled plane, or with a warning of a field, did no better than predicting no change, and those with a gap of over 6 eV were about 1.2 eV off. The work and the dipole are unchecked. About a fifth of the library was added after this comparison: most of its magnets, ordered alloys and semimetals, every crystal of over 24 atoms, and those with Pr, Nd or a noble gas.", "properties": {"valence offset": {"bar": "missed, with a mean error in a change of 0.92 eV, against a bar of 0.35 and 1.76 for predicting no change", "least_change_taken_as_resolved": "0.95 eV"}, "conduction offset": {"bar": "missed, with a mean error in a change of 0.70 eV, against a bar of 0.35 and 1.42 for predicting no change", "least_change_taken_as_resolved": "0.95 eV"}}}, "no_result": "The band edges of bulk GeSb₄Te₇ couldn't be calculated, so no DFT was run on the interface. The electrons did not reach self-consistency.", "run_times": ["r²SCAN+rVV10 potentials and edges of a bulk crystal in our DFT code, 2 runs (8 to 12 atoms): 5 to 17 s each on 16 vCPUs (AMD EPYC).", "HSE06 band edges of a bulk crystal in our DFT code, 2 runs (8 to 12 atoms): 9 to 36 s each on 16 vCPUs (AMD EPYC, Intel Xeon).", "structure search with the learned potential PET-MAD and D3 (180 atoms): 328 s on 16 vCPUs (AMD EPYC)."]}